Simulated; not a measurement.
{"property": "nucleation of a metal on a surface: a small cluster", "metal": "Rh", "atoms": 3, "substrate": "Si(100)-(2×1), with one H on each dimer atom", "series": ["Rh clusters on Si(100)-(2×1), with one H on each dimer atom, by the number of atoms", "Clusters of 3 atoms on Si(100)-(2×1), with one H on each dimer atom, by the metal", "Clusters of 3 Rh atoms, by the substrate"], "slab": "The slab was cut from the bulk crystal, with 7 atomic layers and an H-capped back. The lowest 2 layers and their H are held. Its cell has 80 atoms. This is the flat monohydride, whereas a wafer that was last cleaned in HF is rougher and richer in H.", "method": "Plane-wave PAW DFT, with a dipole correction, a 2×2 k-mesh shifted off Γ and 0.03 eV of Gaussian smearing, from which the energies are extrapolated to none. r²SCAN+rVV10 (cutoff 510 eV) chose the structures. PBEsol (510 eV) and rev-vdW-DF2 (510 eV) relaxed those again wherever they give a value, with no wider search. All are on r²SCAN+rVV10's lattice. In the DFT code each final energy had a search for lower electronic states with collinear spins, which doesn't try every magnetic order. There is no spin–orbit, zero-point or thermal term, and no vibrations were calculated. The free atom is in each method's lowest state, which needn't be the real atom's.", "search": "The learned potentials PET-MAD-S v1.6.0 and PET-OMat-S v1.0.0 (with D3) and a third one relaxed 530 random, grown and altered starts, and any that split or came within 4.3 Å of its periodic image was dropped. r²SCAN+rVV10 at 450 eV on a 1×1 k-mesh shifted off Γ began to relax 8 of their low structures, and went on with 2, of which 1 had the full settings. A potential also chose some of the relaxations' steps, but every structure here ends on DFT's own forces (at most 0.06 eV/Å, or 0.08 in the other relaxed methods). In rev-vdW-DF2 the lone adatom is a lower one, at another site or spin than the one that is printed, from a separate search for its diffusion in the same cell. The clusters had no such search, so that is left out of the agreement on the binding's sign.", "definitions": "On the learned potentials most of this metal's clusters break bonds of this surface, so flat and heaped ones aren't compared. The energies are of the lowest structure that was met by relaxing clusters onto the surface, and include any reaction, so the binding against free atoms is only a lower bound. A positive binding is a gain.", "known_errors": "This method missed our own marks against measurements. In r²SCAN+rVV10, dimers' binding on metals had a median error of 47% (0.09 eV; always guessing the measured median gives 34%), too strong in 6 of 14, with the right sign in 10 of 11 changes over 0.1 eV. Lone atoms' binding, nearly all on metals, had a median error of 26% (0.53 eV; always guessing the measured median gives 15%), too strong in 21 of 26, with the right sign in 48 of 62 changes over 0.1 eV. Whether the flat cluster of six is the lower gave the observed wetting in 50 of 59 pairs, and wrongly said 'wets' in 9 and 'does not wet' in 0, while guessing that metals alone are wetted gets 50. No nitride, silica or passivated face was among these. A search of twice the effort from another seed, on 5 random pairs of this sort, ended over 0.1 eV lower for 3 of 10 structures and as much higher for 1 (by at most 0.6 eV, or 4% of that one's binding against free atoms).", "doubts": ["Some of these results are doubtful; see the notes after them."], "energies_eV": {"binding per atom, against lone adatoms": {"r²SCAN+rVV10": 0.58, "PBEsol": 0.39, "rev-vdW-DF2": 0.58}, "energy per atom over the bulk metal": {"r²SCAN+rVV10": 0.44, "PBEsol": 0.29, "rev-vdW-DF2": 0.45}, "binding per atom, against free atoms": {"r²SCAN+rVV10": 5.35, "PBEsol": 6.38, "rev-vdW-DF2": 5.66}}, "agreement_on_the_sign": {"binding per atom, against lone adatoms": "all 2 methods agree"}, "structures_in_r²SCAN+rVV10": {"surface_cell_ang": [[10.87, 0.0], [0.0, 10.87]], "lowest": {"shape": "planar", "distances_between_neighbours_ang": [2.86, 3.01], "each_atom's_nearest_in_the_slab_ang": ["Si 2.31, Si 2.44, Si 2.45, Si 2.46, Si 2.54", "Si 2.32, Si 2.34, Si 2.38, Si 2.39, Si 2.40", "H 2.18, Si 2.25, Si 2.26, Si 2.35"], "heights_over_the_clean_slab's_highest_atom_but_H_ang": [-0.98, -0.92, 0.7], "slab_bonds_parted": {"Si–Si": 5}, "largest_move_of_a_slab_atom_but_H_ang": 2.48, "atoms'_Hirshfeld_moments_muB": [0.1, 0.0, 0.3], "moment_of_the_cell_muB": 1.0, "highest_filled_and_lowest_empty_level_on_the_mesh_from_the_vacuum_eV": [-4.6, -4.22], "binding_within_the_cluster_lifted_off_and_frozen_eV": 3.09, "binding_of_that_frozen_cluster_to_the_slab_eV": 12.97, "distance_to_its_periodic_image_ang": 8.1, "atoms_from_its_middle_ang": ["Rh -1.03 0.96 -0.58", "Rh 1.80 0.56 -0.52", "Rh -0.76 -1.52 1.10"], "nearest_slab_atoms_ang": ["H -1.79 -3.33 1.73", "Si 1.44 -1.40 0.67", "Si -0.85 -2.24 -1.04", "Si 0.25 0.59 1.30", "Si 3.79 1.22 0.50", "Si 0.62 1.80 -2.18", "Si 3.18 -0.61 -2.10", "Si -0.84 3.38 -0.78", "Si -2.63 2.48 0.53", "Si -3.55 0.63 -0.80", "Si -2.23 -0.79 -2.21", "Si -1.61 -4.01 0.36", "Si -0.82 0.56 -3.57", "H -2.43 2.31 2.00", "H 3.68 1.68 1.93", "H 0.31 1.32 2.60"]}}, "lone_adatom": {"binding_against_the_free_atom_eV": {"r²SCAN+rVV10": 4.77, "PBEsol": 6.0, "rev-vdW-DF2": 5.08}, "in_r²SCAN+rVV10": {"each_atom's_nearest_in_the_slab_ang": ["Si 2.37, Si 2.37, Si 2.38, Si 2.38, Si 2.48, Si 2.54"], "heights_over_the_clean_slab's_highest_atom_but_H_ang": [-1.46], "largest_move_of_a_slab_atom_but_H_ang": 0.12, "bader_charge_e": -0.78, "atoms'_Hirshfeld_moments_muB": [0.3], "moment_of_the_cell_muB": 1.0, "highest_filled_and_lowest_empty_level_on_the_mesh_from_the_vacuum_eV": [-4.9, -4.64]}}, "free_atom's_unpaired_electrons": {"r²SCAN+rVV10": 3.0, "PBEsol": 3.0, "rev-vdW-DF2": 3.0, "HSE06+D3(BJ)": 3.0}, "bulk_metal_cohesive_energy_eV": {"r²SCAN+rVV10": 5.79, "PBEsol": 6.67, "rev-vdW-DF2": 6.11}, "clean_slab_in_r²SCAN+rVV10": {"band_edges_from_the_vacuum_on_a_2x2_mesh_through_Gamma_eV": [-5.19, -3.77]}, "other_runs": "Those of the lone adatom, the clean slab and the other references are in this pair's record of two atoms, and each smaller cluster's in its own.", "notes_on_the_results": {"doubts": ["The lone adatom lies 1.5 Å below the slab's highest atom but H, and so in the surface or a hollow of it.", "An atom of the lowest cluster of 2 lies 1.5 Å below the slab's highest atom but H, and so in the surface or a hollow of it.", "An atom of the lowest cluster lies 1.0 Å below the slab's highest atom but H, and so in the surface or a hollow of it.", "On the learned potentials, bonds of the slab parted under 100% of the clusters of four that were let down on it. Such structures are many, so a lower one may well have been missed, for the lone adatom too."]}, "run_times": ["relaxations with a learned potential, and not DFT, 2 runs (83 atoms): 15 to 17 s each on one shared H100.", "search for a cluster's structures on the learned potential PET-MAD-S v1.6.0 (83 atoms): 1,417 s on 8 vCPUs (AMD EPYC).", "search for a cluster's structures on the learned potential PET-OMat-S v1.0.0 (83 atoms): 1,157 s on 8 vCPUs (AMD EPYC).", "r²SCAN+rVV10 points of a first look at a cluster, in the DFT code, 6 runs (83 atoms): 84 to 190 s each on 8 vCPUs (AMD EPYC, Intel Xeon).", "r²SCAN+rVV10 points of a first look at a cluster (first steps chosen on PET-MAD-S v1.6.0, corrected to them), in the DFT code (83 atoms): 110 s on 8 vCPUs (AMD EPYC).", "r²SCAN+rVV10 points of a first look at a cluster (first steps chosen on PET-OMat-S v1.0.0, corrected to them), in the DFT code (83 atoms): 144 s on 8 vCPUs (Intel Xeon).", "r²SCAN+rVV10 points that relax a cluster (first steps chosen on PET-OMat-S v1.0.0, corrected to them), in the DFT code (83 atoms): 31 s on 8 vCPUs (AMD EPYC).", "r²SCAN+rVV10 points that relax a cluster (first steps chosen on PET-MAD-S v1.6.0, corrected to them), in the DFT code (83 atoms): 146 s on 8 vCPUs (AMD EPYC).", "r²SCAN+rVV10 points that relax a cluster, with the search for lower states (first steps chosen on PET-OMat-S v1.0.0, corrected to them), in the DFT code (83 atoms): 232 s on 16 vCPUs (AMD EPYC).", "PBEsol points that relax a cluster, with the search for lower states (first steps chosen on PET-OMat-S v1.0.0, corrected to them), in the DFT code (83 atoms): 156 s on 16 vCPUs (AMD EPYC).", "rev-vdW-DF2 points that relax a cluster, with the search for lower states (first steps chosen on PET-OMat-S v1.0.0, corrected to them), in the DFT code (83 atoms): 112 s on 16 vCPUs (AMD EPYC).", "r²SCAN+rVV10 single points of a cluster lifted off its slab, with the search for lower states, in the DFT code (3 atoms): 571 s on 8 vCPUs (Intel Xeon)."]}